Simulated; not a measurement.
{"property": "how strain changes a point defect's energies", "host": "wurtzite GaN", "formula": "GaN", "defect": "Na on a site of Ga", "symbol": "Na_Ga", "method": "Plane-wave PAW DFT, in a supercell of 300 sites with one k-point at Γ, Gaussian smearing of 0.01 eV and no symmetry, at 0 K and without vibrations, dispersion or spin–orbit coupling. Each charge starts from its own lowest site, structure and spin, which a search of many sites, rebonded shapes and random moves had found in r²SCAN and HSE06, without strain. HSE06 relaxed the atoms to 0.005 eV/Å without strain, and to 0.01 at each strain of the series. DD-r²SCAN and r²SCAN each moved the atoms again, without strain. Each method has its own lattice and elastic constants, and its cutoff's middle is 510 eV in HSE06, 570 eV in DD-r²SCAN and 570 eV in r²SCAN. DD-r²SCAN is a dielectric-dependent global hybrid on r²SCAN, whose 18.4% of exact exchange is the inverse of r²SCAN's optical permittivity. G₀W₀ gives only the slope of the host's gap, on r²SCAN's orbitals and lattice and among 6×6×2 k-points, and warned that its gap or screening isn't converged. Each relaxed cell was searched for lower electronic states, with an open shell's net spin held. A strained one starts from the unstrained structure and magnetic order, so another form may come lower under strain. Dipoles come from the stress less the perfect supercell's, averaged over the defect's own symmetry. Charged formation energies have Kumagai and Oba's correction, with r²SCAN's static permittivity and its slope in the strain. Their dipoles take the band edge's own slope, in place of the program's estimated offset.", "known_error": "Against measurements, and as a share of their mean size, HSE06 missed the volumes of 12 dopants in Si, Ge, GaAs and diamond by 20% on average, the pressure shifts of 16 levels in Si, Ge, GaAs and InP by 19%, and the traceless dipoles of 6 defects in Si and diamond by 26%, with every clear sign right. Most of those levels' shifts are largely the band's own. No other host was checked, and so no oxide or nitride.", "definitions": "Strain and stress are positive in tension. The conventional cell's a lies along x and its b in the plane of x and y, and tensors are listed as xx, yy, zz, yz, xz and xy. The elastic dipole is minus the formation energy's slope in the strain, with the atoms' chemical potentials fixed. The relaxation volume is that energy's slope in the pressure, where 1 Å³ is 6.24 meV/GPa. It's the crystal's change of volume at a fixed number of sites. An atom's listed neighbours are only its nearest, and may leave out bonds that are over about a tenth longer. A charged defect's values depend on where its electrons go, and have the Fermi level tied to the valence band's top unless they name the conduction band. Where a strain splits either edge, dipoles and slopes take its mean, while the series takes the highest valence state and the lowest conduction one. Under biaxial strain the crystal is a film on the named plane with a free face, and under uniaxial stress a bar along the named direction with free sides, both by linear elasticity. Slopes are for the printed orientation under each equivalent plane or direction. The series takes at each sign the one that lowers the energy most, as if the defect could turn. Each charge is oriented and turned by itself, so the difference of two charges' printed slopes needn't be a level's. The values hold only for the printed form and its copies under the host's symmetry. Any form on an unlike site or along an unlike bond (basal instead of along c, or the reverse) wasn't strained, though it can lie close in energy and have slopes of the other sign.", "notes": ["By the search it can also take the charge +1, at which it wasn't strained."], "host_crystal": {"space_group": "P6_3mc", "a_b_c_Å": {"HSE06": [3.185, 3.185, 5.178], "DD-r²SCAN": [3.171, 3.171, 5.157], "r²SCAN": [3.184, 3.184, 5.184]}, "volume_per_atom_Å3": {"HSE06": 11.37, "DD-r²SCAN": 11.23, "r²SCAN": 11.38}, "bulk_modulus_GPa": {"HSE06": 199, "DD-r²SCAN": 209, "r²SCAN": 196}, "elastic_constants_in_HSE06_GPa": {"C11": 368, "C12": 134, "C13": 96, "C33": 402, "C44": 101, "C66": 117}, "band_gap_eV": {"HSE06": 3.22, "DD-r²SCAN": 3.81, "r²SCAN": 2.37}, "gap_under_pressure_meV_per_GPa": {"HSE06": 38.6, "DD-r²SCAN": 37.6, "r²SCAN": 35.7, "G₀W₀": 46.2}, "dipole_to_add_per_unit_charge_for_the_conduction_band_in_HSE06_eV": [5.9, 5.9, 11.2, 0.0, 0.0, 0.0]}, "states": [{"charge": 0, "net_spin_μB": 2, "structure_in_HSE06": {"point_group_within_0.04_Å": "m", "in_words": "One Na has 4 N at 2.18 to 2.25 Å, and lies on a site of Ga, which in the perfect crystal has 4 neighbours at a mean 1.95 Å. The host's other largest moves are N by 0.34 Å and N by 0.34 Å. The largest moments, in μB, are 0.68 on N and 0.68 on N.", "nearest_atoms_Å": ["Na 0.00 0.00 0.00", "N 0.00 2.08 -0.64", "N 0.00 0.02 2.20", "N 1.87 -1.04 -0.67", "N -1.87 -1.04 -0.67"]}, "Bader_charges_and_volumes_in_HSE06": "Na +0.82 e and 7.5 Å³; the perfect host's Ga +1.69 e and 9.1 Å³; the perfect host's N -1.69 e and 13.7 Å³", "elastic_dipole_eV": {"HSE06": [10.9, 10.9, 11.4, -0.4, 0.0, 0.0], "DD-r²SCAN": [11.3, 11.2, 11.4, -0.4, 0.0, 0.0], "r²SCAN": [9.0, 9.0, 11.0, 0.0, 0.0, 0.0]}, "relaxation_volume_Å3": {"HSE06": 8.9, "DD-r²SCAN": 8.7, "r²SCAN": 7.9}, "slopes_of_the_formation_energy": {"meV_per_%_of_biaxial_strain": {"(0 0 1)": {"HSE06": -164, "DD-r²SCAN": -170, "r²SCAN": -129}}, "meV_per_%_of_strain_under_uniaxial_stress": {"[1 0 0], [1 1 0], [0 1 0]": {"HSE06": -56, "DD-r²SCAN": -57, "r²SCAN": -43}}}}, {"charge": -1, "net_spin_μB": 1, "structure_in_HSE06": {"point_group_within_0.04_Å": "m", "in_words": "One Na has 4 N at 2.19 to 2.26 Å and 2 Ga at 3.17 Å, and lies on a site of Ga, which in the perfect crystal has 4 neighbours at a mean 1.95 Å. The host's other largest moves are N by 0.35 Å. The largest moments, in μB, are 0.69 on N.", "nearest_atoms_Å": ["Na 0.00 0.00 0.00", "N 0.01 2.08 -0.68", "N 1.80 -1.03 -0.68", "N 0.01 0.00 2.21", "N -1.86 -1.07 -0.71", "Ga 1.64 -0.93 -2.54", "Ga 0.02 1.89 -2.54"]}, "Bader_charges_and_volumes_in_HSE06": "Na +0.82 e and 7.4 Å³", "elastic_dipole_eV": {"HSE06": [9.3, 10.5, 12.0, -0.1, -0.1, -1.0], "DD-r²SCAN": [9.5, 10.6, 12.2, -0.1, -0.1, -1.0], "r²SCAN": [7.8, 9.3, 11.3, 0.0, 0.0, -1.2]}, "relaxation_volume_Å3": {"HSE06": 8.6, "DD-r²SCAN": 8.3, "r²SCAN": 7.7}, "relaxation_volume_with_the_Fermi_level_at_the_conduction_band_Å3": {"HSE06": 2.4, "DD-r²SCAN": 2.2, "r²SCAN": 2.0}, "slopes_of_the_formation_energy": {"meV_per_%_of_biaxial_strain": {"(0 0 1)": {"HSE06": -141, "DD-r²SCAN": -142, "r²SCAN": -117}}, "meV_per_%_of_strain_under_uniaxial_stress": {"[1 0 0], [1 1 0]": {"HSE06": -40, "DD-r²SCAN": -41, "r²SCAN": -30}, "[0 1 0]": {"HSE06": -63, "DD-r²SCAN": -63, "r²SCAN": -59}}}}, {"charge": -2, "net_spin_μB": 0, "structure_in_HSE06": {"point_group_within_0.1_Å": "3m", "in_words": "One Na has 4 N at 2.20 to 2.22 Å and 3 Ga at 3.16 Å, and lies on a site of Ga, which in the perfect crystal has 4 neighbours at a mean 1.95 Å.", "nearest_atoms_Å": ["Na 0.00 0.00 0.00", "N 1.81 -1.04 -0.70", "N 0.00 2.08 -0.70", "N -1.81 -1.04 -0.70", "N 0.00 0.00 2.22", "Ga 1.61 -0.93 -2.55", "Ga 0.00 1.86 -2.55", "Ga -1.61 -0.93 -2.55"]}, "Bader_charges_and_volumes_in_HSE06": "Na +0.81 e and 7.2 Å³", "elastic_dipole_eV": {"HSE06": [9.8, 9.8, 12.7, 0.0, 0.0, 0.0], "DD-r²SCAN": [9.9, 9.9, 12.9, 0.0, 0.0, 0.0], "r²SCAN": [8.8, 8.8, 12.1, 0.0, 0.0, 0.0]}, "relaxation_volume_Å3": {"HSE06": 8.7, "DD-r²SCAN": 8.3, "r²SCAN": 8.1}, "relaxation_volume_with_the_Fermi_level_at_the_conduction_band_Å3": {"HSE06": -3.7, "DD-r²SCAN": -3.7, "r²SCAN": -3.3}, "slopes_of_the_formation_energy": {"meV_per_%_of_biaxial_strain": {"(0 0 1)": {"HSE06": -136, "DD-r²SCAN": -135, "r²SCAN": -119}}, "meV_per_%_of_strain_under_uniaxial_stress": {"[1 0 0], [1 1 0], [0 1 0]": {"HSE06": -46, "DD-r²SCAN": -45, "r²SCAN": -40}}}}], "levels": [{"transition": "(0/-1)", "above_the_valence_band_eV": {"HSE06": 0.89, "DD-r²SCAN": 1.16, "r²SCAN": 0.53}, "growth_of_its_distance_from_the_valence_band_meV_per_GPa": {"HSE06": -2, "DD-r²SCAN": -3, "r²SCAN": -1}, "growth_of_its_distance_from_the_conduction_band_meV_per_GPa": {"HSE06": 41, "DD-r²SCAN": 40, "r²SCAN": 37}}, {"transition": "(-1/-2)", "above_the_valence_band_eV": {"HSE06": 1.3, "DD-r²SCAN": 1.58, "r²SCAN": 0.9}, "growth_of_its_distance_from_the_valence_band_meV_per_GPa": {"HSE06": 1, "DD-r²SCAN": 1, "r²SCAN": 2}, "growth_of_its_distance_from_the_conduction_band_meV_per_GPa": {"HSE06": 38, "DD-r²SCAN": 37, "r²SCAN": 33}}], "agreement_of_the_methods": "Each of the defect's volumes and slopes has 3 methods. Of the 14 that aren't close to zero, they agree on every sign, and their range is a median 12% of the largest size.", "series_in_HSE06": {"hydrostatic_pressure": {"volume_change_%": [-1.5, 0.0, 1.5], "pressure_GPa": [3.09, 0.0, -2.88], "band_gap_eV": [3.341, 3.225, 3.11], "charge_0": {"change_in_formation_energy_meV": [165, 0, -167], "mean_distance_from_Na_to_its_4_nearest_N_Å": [2.2, 2.218, 2.236]}, "charge_-1": {"change_in_formation_energy_meV": [158, 0, -160], "mean_distance_from_Na_to_its_4_nearest_N_Å": [2.192, 2.209, 2.227]}, "charge_-2": {"change_in_formation_energy_meV": [160, 0, -162], "mean_distance_from_Na_to_its_4_nearest_N_Å": [2.188, 2.205, 2.222]}, "(0/-1)_above_the_valence_band_eV": [0.881, 0.888, 0.894], "(-1/-2)_above_the_valence_band_eV": [1.302, 1.299, 1.297]}, "biaxial_strain_on_(0 0 1)": {"strain_%": [-2.0, -1.0, 0.0, 1.0, 2.0], "stress_GPa": [-9.77, -4.71, 0.0, 4.37, 8.4], "volume_change_per_unit_strain": 1.52, "band_gap_eV": [3.321, 3.282, 3.225, 3.094, 2.944], "rise_of_the_valence_top_beyond_its_mean_slope_meV": [15, 4, 0, 62, 137], "charge_0": {"change_in_formation_energy_meV": [281, 153, 0, -174, -366], "mean_distance_from_Na_to_its_4_nearest_N_Å": [2.179, 2.198, 2.218, 2.239, 2.262]}, "charge_-1": {"change_in_formation_energy_meV": [231, 128, 0, -210, -448], "mean_distance_from_Na_to_its_4_nearest_N_Å": [2.172, 2.19, 2.209, 2.23, 2.251]}, "charge_-2": {"change_in_formation_energy_meV": [216, 122, 0, -264, -565], "mean_distance_from_Na_to_its_4_nearest_N_Å": [2.169, 2.187, 2.205, 2.224, 2.244]}, "(0/-1)_above_the_valence_band_eV": [0.838, 0.863, 0.888, 0.852, 0.807], "(-1/-2)_above_the_valence_band_eV": [1.284, 1.293, 1.299, 1.245, 1.182]}, "uniaxial_stress_along_[1 0 0]_unless_another_is_named": {"strain_%": [-1.0, 0.0, 1.0], "stress_GPa": [-3.15, 0.0, 3.02], "volume_change_per_unit_strain": 0.52, "band_gap_eV": [3.206, 3.225, 3.166], "rise_of_the_valence_top_beyond_its_mean_slope_meV": [39, 0, 36], "charge_0": {"change_in_formation_energy_meV": [51, 0, -61], "mean_distance_from_Na_to_its_4_nearest_N_Å": [2.21, 2.218, 2.226]}, "charge_-1": {"direction": ["[1 0 0]", null, "[0 1 0]"], "change_in_formation_energy_meV": [-4, 0, -102], "mean_distance_from_Na_to_its_4_nearest_N_Å": [2.202, 2.209, 2.215]}, "charge_-2": {"change_in_formation_energy_meV": [-35, 0, -120], "mean_distance_from_Na_to_its_4_nearest_N_Å": [2.199, 2.205, 2.211]}, "(0/-1)_above_the_valence_band_eV": [0.833, 0.888, 0.847], "(-1/-2)_above_the_valence_band_eV": [1.268, 1.299, 1.281]}}, "run_times": ["HSE06 relaxation and search for lower states of the perfect supercell, in the DFT code (300 atoms): 44 s on one H100.", "HSE06 relaxation and search for lower states, in the DFT code, 3 runs (300 atoms): 47 to 55 s each on one H200.", "HSE06 relaxations and searches for lower states under strain of the perfect supercell, in the DFT code, 4 runs (300 atoms): 83 to 145 s each on one H200.", "HSE06 relaxations and searches for lower states under strain, in the DFT code, 3 runs (300 atoms): 294 to 315 s each on one H200.", "DD-r²SCAN relaxation and search for lower states of the perfect supercell, in the DFT code (300 atoms): 58 s on one H200.", "DD-r²SCAN relaxation and search for lower states, in the DFT code, 3 runs (300 atoms): 62 to 68 s each on one H200.", "r²SCAN relaxation and search for lower states of the perfect supercell, in the DFT code (300 atoms): 103 s on 32 vCPUs (AMD EPYC).", "r²SCAN relaxation and search for lower states, in the DFT code, 3 runs (300 atoms): 141 to 540 s each on 32 vCPUs (AMD EPYC)."]}